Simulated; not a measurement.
{"property": "segregation of a dopant, solute or vacancy to a planar fault", "host": "ZnO", "host_structure": "wurtzite", "fault": "inversion domain boundary of the type IDB* on (1 0 -1 0)", "guest": "Te on a site of O, neutral", "series": ["Guests on sites of O at the inversion domain boundary of the type IDB* on (1 0 -1 0) in wurtzite ZnO"], "definition": "A segregation energy is that of the cell with the guest at a site, less that with it at the reference, 7.5 Å from the fault's middle. A negative one means that the fault binds the guest. The two elements change places across the boundary, and one side is shifted by c/2, so that as built no like atoms bond. The record is for this charge alone, which needn't be the stable one.", "method": "r²SCAN, with plane waves and PAW, in a fixed periodic cell of 288 sites, in which the faults lie 17 Å apart and the guest 9.7 Å from its images. The learned potential PET-MAD, which knows no charge, relaxed 24 starts, with the guest or its neighbours pushed off each site. r²SCAN relaxed every atom, from each ideal site and from a form off it, shaken and without symmetry. The plane waves faded out smoothly about a cutoff of 540 eV, with Gaussian smearing of 0.01 eV, and energies are taken to zero width. The k-mesh was 2×2×1, shifted off Γ. The DFT code's search for lower electronic states ran on each final structure, and included magnetic ones. HSE06 and PBEsol repeated the main sites as single points on r²SCAN's structures, at 510 and 510 eV. The structures were scaled by 0.999 for PBEsol, which brings the pure host to that functional's own volume. There is no spin–orbit coupling, and no vibration or temperature. Neighbours are listed out to 2.40 Å, or to 1.22 times the nearest one's distance if that is more.", "known_errors": "No segregation energy has been checked against a measurement. Wider or longer cells moved ten guests' energies by 0.003 eV (3%) on average, and at most by 0.019. A search with about three times the starts, and harder shakes, changed one of 32 cases drawn at random by over 0.01 eV: an interstitial H, by 0.08. None of those guests had a lone pair.", "segregation_energy_on_the_site_nearest_the_fault's_middle_eV": {"r2SCAN": 0.056, "HSE06": 0.093, "PBEsol": 0.054}, "agreement": "The methods agree on the sign. They span 0.039, or 58% of their mean size.", "lowest_site_near_the_fault": {"height_ang": -3.77, "segregation_energy_eV": {"r2SCAN": -0.021, "HSE06": -0.021, "PBEsol": -0.019}}, "sites": [{"height_ang": -0.98, "segregation_energy_eV": {"r2SCAN": 0.056, "HSE06": 0.093, "PBEsol": 0.054}, "r2SCAN": {"without_the_guest": {"neighbours_ang": "2 Zn at 1.952, 1 Zn at 1.969, 1 Zn at 2.029", "bader_charge_e": -1.3}, "neighbours_ang": "2 Zn at 2.460, 1 Zn at 2.481, 1 Zn at 2.582, 1 Zn at 2.900", "move_off_the_site_ang": 0.28, "bader_charge_e": -0.68, "gap_on_a_mesh_that_misses_the_band_edges_eV": 1.64}}, {"height_ang": -1.9, "segregation_energy_eV": {"r2SCAN": -0.015, "HSE06": 0.012, "PBEsol": 0.007}, "r2SCAN": {"without_the_guest": {"neighbours_ang": "2 Zn at 1.951, 1 Zn at 1.976, 1 Zn at 1.981", "bader_charge_e": -1.29}, "neighbours_ang": "2 Zn at 2.450, 1 Zn at 2.493, 1 Zn at 2.519", "move_off_the_site_ang": 0.17, "bader_charge_e": -0.64, "gap_on_a_mesh_that_misses_the_band_edges_eV": 1.76}}, {"height_ang": -3.77, "segregation_energy_eV": {"r2SCAN": -0.021, "HSE06": -0.021, "PBEsol": -0.019}, "r2SCAN": {"without_the_guest": {"neighbours_ang": "2 Zn at 1.969, 2 Zn at 1.977", "bader_charge_e": -1.29}, "neighbours_ang": "2 Zn at 2.467, 1 Zn at 2.495, 1 Zn at 2.506", "move_off_the_site_ang": 0.1, "bader_charge_e": -0.66, "gap_on_a_mesh_that_misses_the_band_edges_eV": 1.7}}, {"height_ang": -4.7, "segregation_energy_eV": {"r2SCAN": 0.004}, "r2SCAN": {"without_the_guest": {"neighbours_ang": "3 Zn at 1.970, 1 Zn at 1.979", "bader_charge_e": -1.29}, "neighbours_ang": "2 Zn at 2.467, 1 Zn at 2.480, 1 Zn at 2.507", "move_off_the_site_ang": 0.12, "bader_charge_e": -0.65, "gap_on_a_mesh_that_misses_the_band_edges_eV": 1.75}}, {"height_ang": -6.57, "segregation_energy_eV": {"r2SCAN": -0.003}, "r2SCAN": {"without_the_guest": {"neighbours_ang": "3 Zn at 1.971, 1 Zn at 1.978", "bader_charge_e": -1.29}, "neighbours_ang": "2 Zn at 2.468, 1 Zn at 2.480, 1 Zn at 2.506", "move_off_the_site_ang": 0.1, "bader_charge_e": -0.65, "gap_on_a_mesh_that_misses_the_band_edges_eV": 1.73}}, {"height_ang": -7.5, "role": "the reference", "stands_at_eV": 0.0, "r2SCAN": {"without_the_guest": {"neighbours_ang": "3 Zn at 1.970, 1 Zn at 1.979", "bader_charge_e": -1.29}, "neighbours_ang": "2 Zn at 2.468, 1 Zn at 2.479, 1 Zn at 2.506", "move_off_the_site_ang": 0.11, "bader_charge_e": -0.65, "gap_on_a_mesh_that_misses_the_band_edges_eV": 1.74}}], "relaxation_volume_at_the_reference_from_the_cell's_pressure_r2SCAN_ang3": 21.0, "clean_fault_r2SCAN": {"energy_mJ_per_m2": 167, "expansion_along_the_normal_ang": 0.059, "volume_for_each_site_ang3": 11.85}, "perfect_crystal_r2SCAN": {"space_group": "P6_3mc (186)", "unstrained_cell_to_which_the_indices_refer": {"a_ang": 3.236, "b_ang": 3.236, "c_ang": 5.212, "alpha": 90.0, "beta": 90.0, "gamma": 120.0}, "bulk_modulus_at_fixed_shape_and_sites_GPa": 150, "unstrained_gap_eV": 1.26}, "structures_r2SCAN": {"about": "The atoms are those nearest the guest, in Å from it, with z along the fault's normal.", "cell_ang": [[9.707, 0.0, 0.0], [0.0, 10.423, 0.0], [0.0, 0.0, 33.743]], "at_a_height_of_-0.98_ang": ["Te 0.000 0.000 0.000", "Zn -2.003 -0.577 -1.306", "Zn 2.003 -0.577 -1.306", "Zn 0.000 0.572 2.414", "Zn 0.000 2.582 -0.022", "Zn 0.000 -2.896 -0.163", "O 0.000 2.537 1.980", "O -1.706 -2.535 -1.164", "O 1.706 -2.535 -1.164", "O 3.316 0.245 -0.126", "O -3.316 0.245 -0.126", "O -1.683 -0.253 2.951", "O 1.683 -0.253 2.951", "O 0.000 -2.913 1.844", "O -1.693 0.218 -3.057", "O 1.693 0.218 -3.057", "O -1.634 2.947 -1.053", "O 1.634 2.947 -1.053"], "at_the_reference": ["Te 0.000 0.000 0.000", "Zn 1.953 -0.899 1.211", "Zn -1.953 -0.899 1.211", "Zn 0.000 -0.900 -2.310", "Zn 0.000 2.506 0.032", "Zn 0.000 -3.237 0.028", "O 3.315 -0.088 0.047", "O -3.315 -0.088 0.047", "O 0.000 2.698 -1.935", "O 1.691 2.701 1.029", "O -1.691 2.701 1.029", "O 1.677 -0.096 -2.936", "O -1.677 -0.096 -2.936", "O 1.699 -0.093 2.981", "O -1.699 -0.093 2.981", "O 0.000 -2.840 -1.934", "O 1.682 -2.842 1.034", "O -1.682 -2.842 1.034"]}, "run_times": ["r²SCAN relaxation of the perfect crystal, in the DFT code (4 atoms): 13 s on 8 vCPUs (AMD EPYC).", "a search of a boundary's structures on the learned potential PET-MAD (48 atoms): 48 s on 16 vCPUs (Intel Xeon).", "r²SCAN relaxation of a fault, with single points of it and of the perfect crystal, in the DFT code (48 atoms): 242 s on 16 vCPUs (AMD EPYC).", "a search of a guest's sites and forms on the learned potential PET-MAD (288 atoms): 341 s on 16 vCPUs (AMD EPYC).", "r²SCAN runs of the wide cell without a guest, in the DFT code, 2 runs (288 atoms): 56 to 182 s each on 16 vCPUs (AMD EPYC, Intel Xeon).", "r²SCAN relaxation and single point of a guest at one site, in the DFT code, 12 runs (288 atoms): 681 to 1,424 s each on 16 vCPUs (AMD EPYC, Intel Xeon).", "HSE06 single points on r²SCAN's structures, in the DFT code (288 atoms): 146 s on one H100.", "PBEsol search for the perfect crystal's volume, in the DFT code (4 atoms): 4 s on 8 vCPUs (AMD EPYC).", "PBEsol single points on r²SCAN's structures, in the DFT code, 4 runs (288 atoms): 200 to 526 s each on 16 vCPUs (AMD EPYC, Intel Xeon)."]}